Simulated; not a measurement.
{"series": "Au in place of Ta at the dislocations of Ta", "what_changes": "the dislocation", "about": "These values are gathered from the members' own records, and the series may have further members that aren't given here. A pair of members is compared in the methods that have both. The methods disagree on it if two put it in opposite orders, each by more than any stated margin, and it's otherwise too close to tell if one is within that margin. Signs are counted likewise. A percentage is null where the mean size is within the margin. Agreement between methods doesn't show that they're right.", "quantities": [{"quantity": "the binding energy at the best place found, in eV (positive for attraction)", "methods_and_checks": ["Plane-wave PAW DFT, on periodic arrays of dislocations 1 to 4 nm apart. PBEsol relaxed the structures, or RPBE those of Fe, Co and Ni, and the other methods are single points. This kind of calculation narrowly missed its check against measurements. r²SCAN gave 9 of 13 bindings within a factor of 1.5 (median error 18%), while H in Al, N in Fe, O in Ta and Ag in Al were 36 to 70% too weak. Differences between like cases had 13 of 16 signs right, but a median error of 53%, where 50% was allowed. That covers only the hosts Al, Fe, Ni, Cu, Ag, Ta and W."], "members": [{"member": "1/2⟨111⟩ 71° mixed dislocation", "PBEsol": 0.13, "r²SCAN": 0.2, "RPBE": 0.2}, {"member": "1/2⟨111⟩ edge dislocation", "PBEsol": 0.13, "r²SCAN": 0.15, "RPBE": 0.15}, {"member": "1/2⟨111⟩ screw dislocation", "note": "Its record lists doubts.", "PBEsol": -0.1, "r²SCAN": -0.09, "RPBE": -0.05}, {"member": "⟨100⟩ edge dislocation", "PBEsol": 0.61, "r²SCAN": 0.71, "RPBE": 0.64}], "agreement": {"margin": 0.03, "all methods": {"on_each_member's_sign": {"agree": 4, "disagree": 0}, "on_each_pair's_order": {"agree": 5, "disagree": 0, "too_close_to_tell": 1}}, "r²SCAN against PBEsol": {"on_each_member's_sign": {"agree": 4, "disagree": 0}, "on_each_pair's_order": {"agree": 5, "disagree": 0, "too_close_to_tell": 1}, "mean_difference": 0.05, "mean_absolute_difference_as_percent_of_the_mean_size": 20.6, "mean_absolute_difference_in_changes_between_members_as_percent_of_their_mean_size": 15.0}, "RPBE against PBEsol": {"on_each_member's_sign": {"agree": 4, "disagree": 0}, "on_each_pair's_order": {"agree": 5, "disagree": 0, "too_close_to_tell": 1}, "mean_difference": 0.0425, "mean_absolute_difference_as_percent_of_the_mean_size": 17.5, "mean_absolute_difference_in_changes_between_members_as_percent_of_their_mean_size": 8.0}}}]}